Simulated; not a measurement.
{"property": "nucleation of a metal on a surface: a small cluster, flat against heaped", "metal": "Ni", "atoms": 6, "substrate": "monolayer 1T-HfS₂", "series": ["Ni clusters on monolayer 1T-HfS₂, by the number of atoms", "Clusters of 6 atoms on monolayer 1T-HfS₂, by the metal", "Clusters of 6 Ni atoms, by the substrate"], "slab": "It's one free-standing layer. Its cell has 48 atoms.", "method": "Plane-wave PAW DFT, with a dipole correction, a 2×2 k-mesh and 0.03 eV of Gaussian smearing, from which the energies are extrapolated to none. r²SCAN+rVV10 (cutoff 510 eV) chose the structures. PBEsol (420 eV) and rev-vdW-DF2 (420 eV) relaxed those again wherever they give a value, with no wider search. Each of these has its own lattice constant. HSE06+D3(BJ) (420 eV) gives single points on r²SCAN+rVV10's structures. In the DFT code each final energy had a search for lower electronic states with collinear spins, which doesn't try every magnetic order. There is no spin–orbit, zero-point or thermal term, and no vibrations were calculated. The free atom is in each method's lowest state, which needn't be the real atom's.", "search": "The learned potentials PET-MAD-S v1.6.0 and PET-OMat-S v1.0.0 (with D3) and a third one relaxed 490 random, grown and altered starts, and any that split or came within 4.3 Å of its periodic image was dropped. r²SCAN+rVV10 at 450 eV on a 1×1 k-mesh shifted off Γ began to relax 23 of their low structures, and went on with 4, of which 3 had the full settings. A potential also chose some of the relaxations' steps, but every structure here ends on DFT's own forces (at most 0.06 eV/Å, or 0.08 in the other relaxed methods).", "definitions": "A cluster is heaped if an atom sits on top of others, or stands over 1.2 Å above one and clearly further from the slab, so an upright one counts. Any other is called flat, and can be tilted, puckered or even three-dimensional. Either may be a saddle. One under which a bond of the slab has parted counts apart, as reacted. Reactions, alloying and defects weren't searched for. But for their difference, the energies are of the lower of flat and heaped, and a positive binding is a gain.", "known_errors": "This method missed our own marks against measurements. In r²SCAN+rVV10, dimers' binding on metals had a median error of 47% (0.09 eV; always guessing the measured median gives 34%), too strong in 6 of 14, with the right sign in 10 of 11 changes over 0.1 eV. Lone atoms' binding, nearly all on metals, had a median error of 26% (0.53 eV; always guessing the measured median gives 15%), too strong in 21 of 26, with the right sign in 48 of 62 changes over 0.1 eV. Whether the flat cluster of six is the lower gave the observed wetting in 50 of 59 pairs, and wrongly said 'wets' in 9 and 'does not wet' in 0, while guessing that metals alone are wetted gets 50. No nitride, silica or passivated face was among these. A search of twice the effort from another seed, on 25 random pairs of this sort, ended over 0.1 eV lower for 8 of 129 structures and as much higher for 1 (by at most 1.2 eV, or 11% of that one's binding against free atoms). It found 6 forms that the first hadn't, and missed 3. With a denser mesh (and a metal one layer thicker) or a wider sheet, the binding per atom of 12 clusters of four against free atoms moved by at most 0.09 eV (2%). Heaped less flat moved by at most 0.11 eV (10% of its mean size), but for one case whose new search missed the lowest heap, by 2.0 eV.", "doubts": ["Some of these results are doubtful; see the notes after them."], "note": "Its flat form's atoms differ in height by 1.4 Å, so that form isn't a level layer.", "energies_eV": {"heaped less flat, for the whole cluster (positive if flat is lower)": {"r²SCAN+rVV10": 0.85, "PBEsol": 1.02, "rev-vdW-DF2": 0.71, "HSE06+D3(BJ)": 0.81}, "binding per atom, against lone adatoms": {"r²SCAN+rVV10": -0.42, "PBEsol": -0.48, "rev-vdW-DF2": -0.43, "HSE06+D3(BJ)": -0.44}, "binding of the last atom, against a lone adatom": {"r²SCAN+rVV10": -0.67, "PBEsol": -0.81, "rev-vdW-DF2": -0.79}, "energy per atom over the bulk metal": {"r²SCAN+rVV10": 1.05, "PBEsol": 0.69, "rev-vdW-DF2": 0.86}, "binding per atom, against free atoms": {"r²SCAN+rVV10": 3.8, "PBEsol": 4.77, "rev-vdW-DF2": 4.01, "HSE06+D3(BJ)": 2.91}, "binding against two clusters, of 4 and 2 atoms": {"r²SCAN+rVV10": -0.28, "PBEsol": -0.36, "rev-vdW-DF2": -0.32, "HSE06+D3(BJ)": -0.29}, "binding against two clusters, of 3 and 3 atoms": {"r²SCAN+rVV10": -0.59, "PBEsol": -0.68, "rev-vdW-DF2": -0.7}}, "agreement_on_the_sign": {"heaped less flat, for the whole cluster (positive if flat is lower)": "all 4 methods agree", "binding per atom, against lone adatoms": "all 4 methods agree"}, "reacted_over_the_lowest_intact_in_r²SCAN+rVV10_eV": -0.7, "structures_in_r²SCAN+rVV10": {"surface_cell_ang": [[14.53, 0.0], [7.27, 12.59]], "flat": {"shape": "three-dimensional", "raised_atoms": 0, "distances_between_neighbours_ang": [2.36, 2.39, 2.4, 2.41, 2.47], "each_atom's_nearest_in_the_slab_ang": ["S 2.13, S 2.16, S 2.22", "S 2.11, S 2.15, S 2.22", "S 2.11, S 2.14", "S 2.14, S 2.18, S 2.22", "S 2.20, S 2.28, S 2.29, S 2.33, Hf 2.47, Hf 2.49", "S 2.20, S 2.22, S 2.42, Hf 2.53"], "heights_over_the_clean_slab's_highest_atom_but_H_ang": [0.39, 0.37, 0.8, 0.37, -0.51, 0.87], "largest_move_of_a_slab_atom_but_H_ang": 0.25, "bader_charge_e": 0.8, "atoms'_Hirshfeld_moments_muB": [0.0, 0.0, 0.0, 0.0, 0.0, 0.0], "moment_of_the_cell_muB": 0.0, "highest_filled_and_lowest_empty_level_on_the_mesh_from_the_vacuum_eV": [-4.76, -4.59], "binding_within_the_cluster_lifted_off_and_frozen_eV": 9.09, "binding_of_that_frozen_cluster_to_the_slab_eV": 13.7, "distance_to_its_periodic_image_ang": 8.7, "atoms_from_its_middle_ang": ["Ni -0.38 -2.97 0.01", "Ni -2.31 0.16 -0.01", "Ni 1.93 -2.21 0.42", "Ni 1.50 0.12 -0.01", "Ni -0.34 3.41 -0.89", "Ni -0.40 1.49 0.49"], "nearest_slab_atoms_ang": ["S -4.11 -0.90 -0.35", "S 1.48 -4.14 -0.28", "S -0.42 -0.84 -0.15", "S 3.44 -0.85 -0.24", "S -2.23 -4.03 -0.32", "S -2.30 2.37 -0.19", "S -0.36 5.55 -0.39", "S 1.55 2.33 -0.16", "S -0.37 3.34 -3.17", "Hf 1.40 -1.91 -1.96", "Hf 1.60 4.55 -1.93", "Hf -2.32 4.51 -1.90", "Hf -0.40 1.10 -2.01", "Hf -4.04 1.27 -1.78", "Hf 3.28 1.27 -1.71", "Hf -2.20 -1.89 -1.81", "Hf -0.39 -5.05 -1.84", "S 1.52 0.21 -3.31", "S -2.27 0.16 -3.33", "S -0.42 -2.95 -3.32"]}, "heaped": {"shape": "three-dimensional", "raised_atoms": 1, "distances_between_neighbours_ang": [2.41, 2.43, 2.43, 2.43, 2.43, 2.59, 2.59, 2.69, 2.69], "each_atom's_nearest_in_the_slab_ang": ["S 1.99", "S 2.14, S 2.14, S 2.22", "S 2.15, S 2.16", "S 2.17, S 2.17, S 2.31", "S 2.14, S 2.14, S 2.22", "S 2.15, S 2.16"], "heights_over_the_clean_slab's_highest_atom_but_H_ang": [1.86, 0.39, 0.89, 0.41, 0.39, 0.89], "largest_move_of_a_slab_atom_but_H_ang": 0.16, "bader_charge_e": 0.9, "atoms'_Hirshfeld_moments_muB": [0.0, 0.0, 0.0, 0.0, 0.0, 0.0], "moment_of_the_cell_muB": 0.0, "highest_filled_and_lowest_empty_level_on_the_mesh_from_the_vacuum_eV": [-4.81, -4.46], "binding_within_the_cluster_lifted_off_and_frozen_eV": 11.26, "binding_of_that_frozen_cluster_to_the_slab_eV": 10.68, "distance_to_its_periodic_image_ang": 10.2, "atoms_from_its_middle_ang": ["Ni 0.00 0.20 1.05", "Ni 1.81 1.55 -0.41", "Ni 2.19 -0.79 0.08", "Ni 0.00 -1.72 -0.39", "Ni -1.81 1.56 -0.42", "Ni -2.19 -0.79 0.09"], "nearest_slab_atoms_ang": ["S 0.00 0.53 -0.91", "S -1.79 3.67 -0.79", "S 1.79 3.67 -0.79", "S -3.73 0.49 -0.70", "S 3.73 0.49 -0.70", "S 1.87 -2.78 -0.71", "S -1.87 -2.78 -0.71", "Hf 1.81 -0.56 -2.40", "Hf -1.81 -0.56 -2.40", "Hf 0.00 -3.74 -2.24", "Hf -3.63 2.57 -2.25", "Hf 3.64 2.58 -2.25", "Hf 0.00 2.60 -2.38", "S -1.84 1.55 -3.79", "S 1.85 1.55 -3.79", "S 0.00 -1.67 -3.78"]}, "reacted": {"shape": "planar", "distances_between_neighbours_ang": [2.36, 2.42, 2.42, 2.84, 2.84], "each_atom's_nearest_in_the_slab_ang": ["S 2.11, S 2.15", "S 2.11, S 2.16", "S 2.12, S 2.14, S 2.17", "S 2.14, S 2.21, S 2.22", "S 2.12, S 2.14, S 2.17", "S 2.14, S 2.21, S 2.22"], "heights_over_the_clean_slab's_highest_atom_but_H_ang": [0.48, 0.48, 0.23, 0.25, 0.23, 0.25], "slab_bonds_parted": {"Hf–S": 2}, "largest_move_of_a_slab_atom_but_H_ang": 0.82, "bader_charge_e": 0.71, "atoms'_Hirshfeld_moments_muB": [0.0, 0.0, 0.0, 0.0, 0.0, 0.0], "moment_of_the_cell_muB": 0.0, "highest_filled_and_lowest_empty_level_on_the_mesh_from_the_vacuum_eV": [-4.78, -4.64], "distance_to_its_periodic_image_ang": 7.4, "atoms_from_its_middle_ang": ["Ni -1.28 -0.63 0.16", "Ni -0.10 1.42 0.16", "Ni 0.76 -2.59 -0.09", "Ni 0.78 3.67 -0.07", "Ni 2.62 0.64 -0.09", "Ni -2.78 -2.51 -0.07"], "nearest_slab_atoms_ang": ["S -1.32 3.13 0.30", "S -3.37 -0.42 0.29", "S -1.03 -3.70 -0.38", "S 2.69 2.74 -0.37", "S 0.81 -0.47 -0.35", "S 4.46 -0.49 -0.35", "S 2.65 -3.62 -0.35", "S -4.65 -3.69 -0.29", "S 0.87 5.87 -0.29", "Hf 0.95 1.63 -2.10", "Hf -0.93 -1.64 -2.10", "Hf -1.05 4.82 -1.69", "Hf -4.70 -1.50 -1.70", "Hf 4.49 1.64 -1.89", "Hf 0.82 -4.71 -1.89", "Hf 2.64 -1.52 -1.85", "Hf 2.62 4.80 -1.87", "Hf -2.84 -4.67 -1.87", "Hf -2.68 1.55 -1.22", "S 0.74 3.79 -3.29", "S -2.91 -2.53 -3.29", "S 0.90 -2.63 -3.43", "S 2.73 0.54 -3.43"]}}, "states_in_HSE06+D3(BJ)": {"flat": {"moment_of_the_cell_muB": 0.0, "highest_filled_and_lowest_empty_level_on_the_mesh_from_the_vacuum_eV": [-4.99, -4.45]}, "heaped": {"moment_of_the_cell_muB": 0.0, "highest_filled_and_lowest_empty_level_on_the_mesh_from_the_vacuum_eV": [-5.04, -4.26]}, "clean slab": {"band_edges_from_the_vacuum_on_a_3x3_mesh_through_Gamma_eV": [-7.02, -4.89]}, "D3's_part_of_heaped_less_flat_which_can_jump_with_coordination_eV": 0.03}, "lone_adatom": {"binding_against_the_free_atom_eV": {"r²SCAN+rVV10": 4.22, "PBEsol": 5.25, "rev-vdW-DF2": 4.44, "HSE06+D3(BJ)": 3.35}, "in_r²SCAN+rVV10": {"each_atom's_nearest_in_the_slab_ang": ["S 2.16, S 2.16, S 2.16"], "heights_over_the_clean_slab's_highest_atom_but_H_ang": [0.34], "largest_move_of_a_slab_atom_but_H_ang": 0.07, "bader_charge_e": 0.24, "atoms'_Hirshfeld_moments_muB": [0.0], "moment_of_the_cell_muB": 0.0, "highest_filled_and_lowest_empty_level_on_the_mesh_from_the_vacuum_eV": [-6.08, -4.99]}}, "free_atom's_unpaired_electrons": {"r²SCAN+rVV10": 2.0, "PBEsol": 2.0, "rev-vdW-DF2": 2.0, "HSE06+D3(BJ)": 2.0}, "bulk_metal_cohesive_energy_eV": {"r²SCAN+rVV10": 4.85, "PBEsol": 5.46, "rev-vdW-DF2": 4.88}, "clean_slab_in_r²SCAN+rVV10": {"band_edges_from_the_vacuum_on_a_3x3_mesh_through_Gamma_eV": [-6.71, -5.08]}, "other_runs": "Those of the lone adatom, the clean slab and the other references are in this pair's record of two atoms, and each smaller cluster's in its own.", "notes_on_the_results": {"doubts": ["With 6 Ni a learned potential gave a lower structure that came too near its periodic image, such as an endless chain, so a larger cell may hold a lower and longer shape.", "With 5 and 6 Ni a reacted structure lies lower in r²SCAN+rVV10, so the intact ones that the energies use are only metastable.", "The program questioned the state or energy of the heaped cluster in HSE06+D3(BJ) (dispersion_reference_change) and the free atom in rev-vdW-DF2 (unfinished_search)."]}, "run_times": ["relaxations with a learned potential, and not DFT, 5 runs (54 atoms): 1 to 9 s each on one shared H100.", "search for a cluster's structures on the learned potential PET-MAD-S v1.6.0 (54 atoms): 201 s on 8 vCPUs (Intel Xeon).", "search for a cluster's structures on the learned potential PET-OMat-S v1.0.0 (54 atoms): 349 s on 8 vCPUs (AMD EPYC).", "r²SCAN+rVV10 points of a first look at a cluster, in the DFT code, 9 runs (54 atoms): 156 to 434 s each on 8 vCPUs (AMD EPYC, AMD EPYC 9755, Intel Xeon).", "r²SCAN+rVV10 points of a first look at a cluster (first steps chosen on PET-MAD-S v1.6.0, corrected to them), in the DFT code, 8 runs (54 atoms): 192 to 862 s each on 8 vCPUs (AMD EPYC 9755, Intel Xeon).", "r²SCAN+rVV10 points of a first look at a cluster (first steps chosen on PET-OMat-S v1.0.0, corrected to them), in the DFT code, 6 runs (54 atoms): 171 to 839 s each on 8 vCPUs (AMD EPYC, AMD EPYC 9755, Intel Xeon).", "r²SCAN+rVV10 points that relax a cluster (first steps chosen on PET-OMat-S v1.0.0, corrected to them), in the DFT code, 2 runs (54 atoms): 46 to 62 s each on 8 vCPUs (AMD EPYC 9755, Intel Xeon).", "r²SCAN+rVV10 points that relax a cluster, in the DFT code, 2 runs (54 atoms): 44 to 91 s each on 8 vCPUs (AMD EPYC, AMD EPYC 9755).", "r²SCAN+rVV10 points that relax a cluster, with the search for lower states (first steps chosen on PET-OMat-S v1.0.0, corrected to them), in the DFT code, 2 runs (54 atoms): 425 to 571 s each on 16 vCPUs (AMD EPYC, Intel Xeon).", "r²SCAN+rVV10 points that relax a cluster, with the search for lower states, in the DFT code (54 atoms): 781 s on 16 vCPUs (Intel Xeon).", "PBEsol points that relax a cluster, with the search for lower states (first steps chosen on PET-OMat-S v1.0.0, corrected to them), in the DFT code, 2 runs (54 atoms): 185 to 254 s each on 16 vCPUs (AMD EPYC 9755, Intel Xeon 6975P-C).", "rev-vdW-DF2 points that relax a cluster, with the search for lower states (first steps chosen on PET-OMat-S v1.0.0, corrected to them), in the DFT code, 2 runs (54 atoms): 374 to 466 s each on 16 vCPUs (AMD EPYC 9755).", "HSE06+D3(BJ) single point of a cluster on its slab, with the search for lower states, in the DFT code, 2 runs (54 atoms): 1,169 to 2,848 s each on 32 vCPUs (AMD EPYC).", "r²SCAN+rVV10 single points of a cluster lifted off its slab, with the search for lower states, in the DFT code, 2 runs (6 atoms): 1,013 to 2,197 s each on 8 vCPUs (AMD EPYC 9755)."]}